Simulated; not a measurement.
{"material": "Fm-3m HgF₂(111) on Fm-3m RbCl(100)", "family": "junctions of semiconductors and insulators", "design": {"substrate": "RbCl", "film": "HgF2", "fit": 1}, "method": "One abrupt interface between two stoichiometric slabs in vacuum, at 0 K, with the film strained to the substrate. Indices are on the axes of each space group's standard setting. Each crystal was relaxed beforehand in r²SCAN+rVV10 in VASP. The learned potential PET-MAD ranked its faces and endings, and with D3 chose the arrangement, and but for magnetic metals and some other magnets set the film's thinning and inner displacements and each slab's far face, which DFT holds as they are. r²SCAN+rVV10 in our DFT code (PAW, 480 eV, dipole correction) relaxed up to 6 Å on each side of the interface, and the same atoms of each slab alone, for up to three pairs of endings. The values are those of the pair with the highest work of separation less the cost of its two cuts, which is the potential's less what the bare slabs gain in DFT. Band edges are those of the unstrained bulk crystals in HSE06, plus any spin–orbit shift from r²SCAN in VASP, lined up by the atoms' potentials in each slab's middle, and followed to the interface along any field there.", "check_against_measurements": {"summary": "The valence offsets were compared with published measurements on 103 pairs, whatever face was measured, and the conduction offsets on 40, many of them derived from measured gaps. They were 0.91 and 0.93 eV off (root mean square). Half of the valence offsets were within 0.38 eV, but 19 missed by over 1 eV, and the worst by 3.9 eV. Sorted afterwards, those with a face that is said to be made neutral by a partly filled plane, or with a warning of a field, did no better than predicting no change, and those with a gap of over 6 eV were about 1.2 eV off. The work and the dipole are unchecked. About a fifth of the library was added after this comparison: most of its magnets, ordered alloys and semimetals, every crystal of over 24 atoms, and those with Pr, Nd or a noble gas.", "properties": {"valence offset": {"bar": "missed, with a mean error in a change of 0.92 eV, against a bar of 0.35 and 1.76 for predicting no change", "least_change_taken_as_resolved": "0.95 eV"}, "conduction offset": {"bar": "missed, with a mean error in a change of 0.70 eV, against a bar of 0.35 and 1.42 for predicting no change", "least_change_taken_as_resolved": "0.95 eV"}}}, "known_limit": "Our DFT code often warns that a k-mesh, which is shifted off Γ, lacks the crystal's symmetry. For 107 bulk crystals with that warning, the HSE06 gaps were within 0.1 eV of VASP's. Its effect on the slabs is untested.", "warnings": ["Nothing tests how far the two crystals would react in time, or whether this interface could be grown. Other faces, endings or oxygen contents can give very different values."], "substrate": {"formula": "RbCl", "space_group": "Fm-3m", "lattice_lengths_A": [6.553, 6.553, 6.553], "face": "(100)", "cells_in_the_ending": 1, "outer_planes_before_relaxing": "RbCl, RbCl at 3.3 Å", "on_the_relaxed_bare_face": "each element's outermost atom lies at a depth of 0.0 Å for Cl and 0.0 Å for Rb", "hse06_gap_eV": 6.29, "r2scan_rvv10_gap_without_spin_orbit_coupling_eV": 5.52, "spin_orbit_coupling_included": true, "bare_ionisation_energy_eV": 6.94, "bare_electron_affinity_eV": 0.65}, "film": {"formula": "HgF2", "space_group": "Fm-3m", "lattice_lengths_A": [5.54, 5.54, 5.54], "face": "(111)", "cells_in_the_ending": 1, "outer_planes_before_relaxing": "F, Hg at 0.8 Å, F at 1.6 Å", "on_the_relaxed_bare_face": "each element's outermost atom lies at a depth of 0.0 Å for F and 0.8 Å for Hg", "note": "The lattice lengths are the unstrained crystal's, and the bare levels the strained film's.", "hse06_gap_eV": 2.48, "r2scan_rvv10_gap_without_spin_orbit_coupling_eV": 1.44, "spin_orbit_coupling_included": true, "bare_ionisation_energy_eV": 8.82, "bare_electron_affinity_eV": 6.34}, "fit": "5 cells of HgF₂(111) on 3 of RbCl(100), with [1-21] along [001], in 64.4 Å² and 141 atoms; the film is strained by +0.4% and −3.4% in the plane and +2.7% along its normal", "values": {"valence_offset_eV": -0.42, "conduction_offset_eV": -4.22, "work_of_separation_J_per_m2": 0.44, "shortest_distance_across_A": 2.7, "interface_dipole_eV": 1.46, "alignment": "staggered (type II), with the lower conduction edge in HgF₂ and the higher valence edge in RbCl"}, "standard_errors": {}, "definitions": {"valence_offset_eV": "The film's valence edge less the substrate's.", "conduction_offset_eV": "The film's conduction edge less the substrate's.", "work_of_separation_J_per_m2": "The energy to part the interface into two relaxed slabs, with the film still strained.", "shortest_distance_across_A": "The shortest distance between an atom of the substrate and one of the film.", "interface_dipole_eV": "How far joining raises the film's levels against the substrate's, from where a common vacuum level puts them."}, "search": ["the learned potential PET-MAD, with D3's dispersion, relaxed 32 placings, and has a work of separation of 0.49 J/m² for this one", "RbCl ends, before relaxing and in one cell of its face, in RbCl, RbCl at 3.3 Å", "HgF₂ ends, before relaxing and in one cell of its face, in F, Hg at 0.8 Å, F at 1.6 Å"], "other_endings": [], "bonding": "shortest distance across 2.70 Å (Hg–Cl, the film's atom first); contacts within 1.17 times their covalent radii and 0.7 Å of both atoms' shortest: Hg–Cl 3.1 per nm² at 2.70 Å, F–Rb 10.9 per nm² at 2.75–3.22 Å, Hg–Rb 1.6 per nm² at 3.33 Å", "structure": {"cell_A": [[4.634, 4.634, 0.0], [-9.268, 4.634, 0.0], [0.0, 0.0, 53.76]], "symbols": "Rb Cl Rb Cl Rb Cl Rb Cl Rb Cl Rb Cl Rb Cl Rb Cl Rb Cl Rb Cl Rb Cl Rb Cl Rb Cl Rb Cl Rb Cl Rb Cl Rb Cl Rb Cl F Hg F F Hg F F Hg F F Hg F F Hg F F Hg F F Hg F F Hg F F Hg F F Hg F F Hg F F Hg F F Hg F F Hg F F Hg F F Hg F F Hg F F Hg F F Hg F F Hg F F Hg F F Hg F F Hg F F Hg F F Hg F F Hg F F Hg F F Hg F F Hg F F Hg F F Hg F F Hg F F Hg F F Hg F F Hg F", "substrate_atoms": 36, "positions_from_the_learned_potential_A": [[-2.32, 6.95, 6.78], [-4.64, 4.64, 6.78], [-4.63, 4.64, 10.04], [-2.31, 6.96, 10.03], [-2.32, 6.95, 13.32], [-4.63, 4.63, 13.32], [-4.63, 4.63, 16.6], [-2.32, 6.95, 16.6], [-2.31, 6.96, 20.0], [-4.6, 4.62, 19.84], [-4.74, 4.7, 23.21], [-2.18, 6.88, 23.3], [2.31, 2.32, 6.78], [-0.0, 0.0, 6.78], [-9.26, 4.64, 10.04], [2.32, 2.32, 10.03], [2.32, 2.32, 13.32], [0.0, 0.0, 13.32], [0.0, 0.0, 16.6], [2.32, 2.32, 16.6], [-6.93, 6.96, 19.81], [-9.25, 4.65, 19.84], [-9.18, 4.72, 23.32], [-6.88, 7.02, 22.86], [-2.32, 2.32, 6.78], [-0.0, 4.64, 6.78], [0.01, 4.64, 10.04], [-2.31, 2.32, 10.03], [-2.32, 2.32, 13.32], [-0.0, 4.63, 13.32], [-0.0, 4.63, 16.6], [-2.32, 2.32, 16.6], [-2.3, 2.31, 20.0], [-0.01, 4.66, 19.84], [0.07, 4.53, 23.21], [-2.39, 2.46, 23.3], [-4.04, 7.06, 46.98], [-5.53, 5.56, 46.17], [-6.11, 7.76, 45.33], [-5.48, 5.63, 43.68], [-6.09, 7.79, 42.87], [-3.92, 7.18, 42.04], [-6.07, 7.8, 40.41], [-3.92, 7.19, 39.58], [-5.46, 5.64, 38.75], [-3.91, 7.19, 37.12], [-5.46, 5.64, 36.3], [-6.08, 7.8, 35.47], [-5.46, 5.64, 33.84], [-6.08, 7.8, 33.01], [-3.92, 7.18, 32.19], [-6.05, 7.83, 30.54], [-3.83, 7.18, 29.75], [-5.35, 5.62, 28.9], [-3.78, 7.28, 27.27], [-5.41, 5.78, 26.54], [-5.87, 8.02, 25.67], [2.45, 5.21, 46.98], [0.96, 3.71, 46.17], [0.38, 5.91, 45.33], [1.01, 3.78, 43.68], [0.4, 5.94, 42.87], [2.57, 5.33, 42.04], [0.41, 5.95, 40.41], [2.57, 5.33, 39.58], [1.02, 3.78, 38.75], [2.58, 5.33, 37.12], [1.03, 3.79, 36.3], [0.41, 5.95, 35.47], [1.03, 3.79, 33.84], [0.41, 5.95, 33.01], [2.57, 5.33, 32.19], [0.43, 5.97, 30.55], [2.57, 5.41, 29.75], [1.02, 3.9, 28.91], [2.66, 5.47, 27.26], [1.16, 3.84, 26.54], [0.54, 5.89, 25.55], [-7.74, 6.13, 46.98], [-9.24, 4.64, 46.17], [-0.55, 2.2, 45.33], [-9.18, 4.7, 43.68], [-0.53, 2.23, 42.87], [-7.63, 6.26, 42.04], [-0.51, 2.24, 40.41], [-7.62, 6.26, 39.58], [-9.17, 4.71, 38.75], [-7.62, 6.26, 37.12], [-9.17, 4.71, 36.3], [-0.52, 2.24, 35.47], [-9.16, 4.72, 33.84], [-0.52, 2.24, 33.01], [-7.63, 6.26, 32.19], [-0.51, 2.3, 30.53], [-7.58, 6.3, 29.82], [-9.13, 4.75, 29.01], [-7.49, 6.39, 27.46], [-9.04, 4.85, 26.67], [-0.08, 2.25, 25.47], [-4.96, 3.35, 46.98], [-1.82, 6.49, 46.17], [-7.04, 4.06, 45.33], [-1.77, 6.56, 43.68], [-7.01, 4.09, 42.87], [-4.84, 3.48, 42.04], [-7.0, 4.1, 40.41], [-4.84, 3.48, 39.58], [-1.76, 6.57, 38.75], [-4.84, 3.48, 37.12], [-1.75, 6.57, 36.3], [-7.01, 4.09, 35.47], [-1.75, 6.57, 33.84], [-7.0, 4.1, 33.01], [-4.84, 3.48, 32.19], [-6.94, 4.11, 30.54], [-4.8, 3.46, 29.69], [-1.68, 6.55, 28.83], [-4.9, 3.44, 27.0], [-1.75, 6.66, 26.13], [-7.0, 4.55, 25.47], [-1.26, 4.28, 46.98], [-2.75, 2.78, 46.17], [-3.33, 4.98, 45.33], [-2.7, 2.85, 43.68], [-3.31, 5.01, 42.87], [-1.14, 4.4, 42.04], [-3.29, 5.02, 40.41], [-1.13, 4.4, 39.58], [-2.68, 2.86, 38.75], [-1.13, 4.41, 37.12], [-2.68, 2.86, 36.3], [-3.3, 5.02, 35.47], [-2.68, 2.86, 33.84], [-3.3, 5.02, 33.01], [-1.14, 4.4, 32.19], [-3.27, 5.03, 30.56], [-1.15, 4.44, 29.69], [-2.69, 2.93, 28.83], [-1.18, 4.35, 26.99], [-2.6, 2.86, 26.14], [-3.36, 5.15, 25.55]], "relaxed_positions_A": [[-2.32, 6.95, 6.78], [-4.64, 4.64, 6.78], [-4.63, 4.64, 10.04], [-2.31, 6.96, 10.03], [-2.32, 6.95, 13.32], [-4.63, 4.63, 13.32], [-4.63, 4.63, 16.6], [-2.32, 6.95, 16.6], [-2.31, 6.97, 19.94], [-4.6, 4.62, 19.89], [-4.75, 4.73, 23.18], [-2.13, 6.84, 23.41], [2.31, 2.32, 6.78], [-0.0, 0.0, 6.78], [-9.26, 4.64, 10.04], [2.32, 2.32, 10.03], [2.32, 2.32, 13.32], [0.0, 0.0, 13.32], [0.0, 0.0, 16.6], [2.32, 2.32, 16.6], [-6.92, 6.98, 19.77], [-9.23, 4.67, 19.92], [-9.17, 4.73, 23.3], [-6.86, 7.03, 22.84], [-2.32, 2.32, 6.78], [-0.0, 4.64, 6.78], [0.01, 4.64, 10.04], [-2.31, 2.32, 10.03], [-2.32, 2.32, 13.32], [0.0, 4.63, 13.32], [0.0, 4.63, 16.6], [-2.32, 2.32, 16.6], [-2.29, 2.32, 19.94], [-0.01, 4.67, 19.89], [0.11, 4.51, 23.18], [-2.41, 2.5, 23.41], [-4.05, 7.05, 46.9], [-5.54, 5.56, 46.08], [-6.12, 7.76, 45.24], [-5.49, 5.62, 43.59], [-6.1, 7.79, 42.78], [-3.93, 7.18, 41.95], [-6.08, 7.8, 40.32], [-3.92, 7.18, 39.5], [-5.47, 5.63, 38.67], [-3.92, 7.18, 37.04], [-5.47, 5.64, 36.21], [-6.09, 7.8, 35.39], [-5.47, 5.64, 33.75], [-6.09, 7.8, 32.93], [-3.93, 7.18, 32.1], [-6.05, 7.84, 30.49], [-3.83, 7.19, 29.68], [-5.36, 5.65, 28.87], [-3.77, 7.3, 27.22], [-5.42, 5.78, 26.5], [-5.9, 7.98, 25.65], [2.44, 5.2, 46.9], [0.95, 3.71, 46.08], [0.37, 5.9, 45.24], [1.0, 3.77, 43.59], [0.39, 5.93, 42.78], [2.56, 5.32, 41.95], [0.4, 5.95, 40.32], [2.56, 5.33, 39.5], [1.02, 3.78, 38.67], [2.57, 5.33, 37.04], [1.02, 3.78, 36.21], [0.4, 5.94, 35.39], [1.02, 3.78, 33.75], [0.4, 5.94, 32.93], [2.56, 5.32, 32.1], [0.4, 5.99, 30.5], [2.56, 5.41, 29.68], [1.02, 3.89, 28.87], [2.68, 5.49, 27.23], [1.16, 3.83, 26.5], [0.49, 5.83, 25.57], [-7.75, 6.13, 46.9], [-9.25, 4.63, 46.08], [-0.56, 2.2, 45.24], [-9.19, 4.7, 43.59], [-0.54, 2.23, 42.78], [-7.64, 6.25, 41.95], [-0.52, 2.24, 40.32], [-7.63, 6.25, 39.5], [-9.18, 4.71, 38.67], [-7.63, 6.26, 37.04], [-9.18, 4.71, 36.21], [-0.53, 2.24, 35.39], [-9.17, 4.71, 33.75], [-0.53, 2.24, 32.93], [-7.64, 6.25, 32.1], [-0.52, 2.31, 30.47], [-7.57, 6.31, 29.77], [-9.13, 4.76, 28.97], [-7.48, 6.41, 27.44], [-9.04, 4.84, 26.63], [-0.07, 2.22, 25.44], [-4.97, 3.35, 46.9], [-1.83, 6.49, 46.08], [-7.05, 4.05, 45.24], [-1.78, 6.55, 43.59], [-7.02, 4.08, 42.78], [-4.85, 3.47, 41.95], [-7.01, 4.09, 40.32], [-4.85, 3.47, 39.5], [-1.77, 6.56, 38.67], [-4.85, 3.47, 37.04], [-1.76, 6.56, 36.21], [-7.02, 4.09, 35.39], [-1.76, 6.56, 33.75], [-7.01, 4.09, 32.93], [-4.85, 3.47, 32.1], [-6.93, 4.1, 30.47], [-4.82, 3.46, 29.58], [-1.71, 6.53, 28.75], [-4.93, 3.44, 27.02], [-1.76, 6.65, 26.08], [-7.03, 4.54, 25.44], [-1.27, 4.27, 46.9], [-2.76, 2.78, 46.08], [-3.34, 4.98, 45.24], [-2.71, 2.84, 43.59], [-3.32, 5.01, 42.78], [-1.15, 4.4, 41.95], [-3.3, 5.02, 40.32], [-1.14, 4.4, 39.5], [-2.69, 2.85, 38.67], [-1.14, 4.4, 37.04], [-2.69, 2.86, 36.21], [-3.31, 5.02, 35.39], [-2.69, 2.86, 33.75], [-3.31, 5.02, 32.93], [-1.15, 4.4, 32.1], [-3.26, 5.02, 30.5], [-1.17, 4.43, 29.58], [-2.72, 2.9, 28.75], [-1.17, 4.32, 27.03], [-2.61, 2.86, 26.08], [-3.42, 5.11, 25.57]], "largest_force_eV_per_A": 0.112}, "run_times": ["structure search with the learned potential PET-MAD and D3 (141 atoms): 487 s on 16 vCPUs (Intel Xeon).", "r²SCAN+rVV10 potentials and edges of a bulk crystal in our DFT code, 2 runs (2 to 3 atoms): 4 to 5 s each on 16 vCPUs (AMD EPYC).", "HSE06 band edges of a bulk crystal in our DFT code, 2 runs (2 to 3 atoms): 5 to 7 s each on 16 vCPUs (AMD EPYC).", "r²SCAN+rVV10 relaxation of a slab in our DFT code, 3 runs (36 to 141 atoms): 60 to 1,220 s each on 16 vCPUs (Intel Xeon).", "r²SCAN+rVV10 single point of a slab in our DFT code, 3 runs (36 to 141 atoms): 30 to 239 s each on 16 vCPUs (Intel Xeon)."]}